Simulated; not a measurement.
{"formula": "EuTc2O8", "space_group": "P-3m1", "property": "magnetic ground state among collinear orders", "method": {"name": "r²SCAN+rVV10", "program": "dft", "known_error": "On compounds whose moments are Eu's in our tests, it told rightly whether a magnet has a net moment or is an antiferromagnet in 40 of 65, gave a net moment to 25 of the 51 antiferromagnets, and gave moments to all 6 that have no magnetic order. Its competing phases and elements may have used any of our builds. Put on one zero, their energies agreed within 0.13 meV per atom in nine of ten, but about one magnetic run in fifty ended in another state."}, "notes": ["The moments are spins alone, and a site's is that within a sphere whose radius is about 0.4 of its atom's shortest bond.", "The polarisation is averaged over about 0.1 eV.", "r²SCAN can make the volume of a compound of divalent Eu 5% too small."], "caution": "Some of these results are doubtful; see the notes after them.", "structure": {"cell": {"a": 6.366, "c": 4.9}, "sites": [["Eu", "1a", 0, 0, 0], ["Tc", "2d", "1/3", "2/3", 0.3637], ["O", "2d", "1/3", "2/3", 0.7095], ["O", "6i", 0.1841, 0.8159, 0.2555]], "relaxed_in": "r²SCAN+rVV10", "starting_structure": "a guess, made by putting other elements into another crystal's structure, and relaxing or resizing it with learned potentials"}, "values": {"magnetic_order": "ferromagnetic", "kind_of_order_is_decided_in_this_method": false, "net_moment_μB_per_formula_unit": 7.0, "magnetisation_T": 0.47, "site_moments_μB": {"Eu": 6.43, "Tc": 0.09}, "spin_polarisation_at_fermi_level_percent": 96, "whole_band_gap_of_the_insulating_spin_eV": 3.55, "list_of_orders": [{"order": "parallel spins", "energy_meV_per_magnetic_atom": 0}, {"order": "spins opposed in all of the Eu–Eu pairs at 4.90 Å and none at 6.37 Å", "energy_meV_per_magnetic_atom": 4.0}, {"order": "spins opposed in all of the Eu–Eu pairs at 4.90 Å and 2/3 at 6.37 Å", "energy_meV_per_magnetic_atom": 10.8}, {"order": "spins opposed in half of the Eu–Eu pairs at 4.90 Å and 2/3 at 6.37 Å", "energy_meV_per_magnetic_atom": 11.1}]}, "ground_state": {"method": "r²SCAN+rVV10", "program": "dft", "energy_above_hull_meV_per_atom": 6}, "notes_on_the_results": {"notes": ["By their coarse meshes of k-points, the list's energies can be several meV off.", "The crystal's relaxation moved far from the starting structure.", "The magnetic order is undecided, since the lowest states are too close to rank with confidence. One of them has opposed spins and no net moment, and the values are for another.", "No state is clearly lower than this one, of those found from 18 collinear starts. The list's distances and energies, per Eu, are from rougher runs with fewer k-points, on the structure relaxed from parallel spins. The list leaves out further states, from +11.8 up.", "It is a half-metal, with its gap in the minority spin. r²SCAN puts europium's filled 4f states too high, which often closes a gap, and then makes its magnetic order and spin polarisation unreliable. In that functional the crystal's electrons nearly fill whole bands, so the real one may well be a semiconductor.", "r²SCAN+rVV10 can choose the wrong magnetic order in a metal."]}}